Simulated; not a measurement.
{"material": "P4₂/mnm PbO₂(100) on P31c Ge₃N₄(10-10)", "family": "junctions of semiconductors and insulators", "design": {"substrate": "Ge3N4", "film": "PbO2", "fit": 1}, "method": "Our DFT code. r²SCAN+rVV10 with PAW at 480 eV and a dipole correction, on two stoichiometric slabs that meet at one interface, in vacuum. A metal's slab is about 12 Å thick, and another's about 18 to 22 Å, or less in the densest crystals. The learned potential PET-MAD, with D3, thins the strained film, relaxes each slab's far face, and searches the placings of a few stored endings. It moves a magnetic metal, and some other magnets, only as a whole, and those thin as a usual metal does. For up to three pairs of endings, DFT then relaxes up to 6 Å on each side of the interface, with the rest of the film rigid, and the same atoms of each slab alone. The values are those of the pair with the highest work of separation less the cost of its two cuts, which is the potential's less what the bare slabs gain in DFT. Band edges are the unstrained bulk crystals' in HSE06, plus spin–orbit shifts from r²SCAN in VASP where an element is as heavy as Cu (in a magnet, only with Se, Br, Te or I). They are lined up by the atoms' potentials in each slab's middle, and followed to the interface along any field there. Where a metal's carriers enter r²SCAN's own bands, they are read just behind the relaxed atoms. The crystals were relaxed once beforehand in VASP's r²SCAN+rVV10, and PET-MAD ranked their faces.", "check_against_measurements": {"summary": "The valence offsets were compared with published measurements on 103 pairs, whatever face was measured, and the conduction offsets on 40, many of them derived from measured gaps. They were 0.91 and 0.93 eV off (root mean square). Half of the valence offsets were within 0.38 eV, but 19 missed by over 1 eV, and the worst by 3.9 eV. Sorted afterwards, those with a face that is said to be made neutral by a partly filled plane, or with a warning of a field, did no better than predicting no change, and those with a gap of over 6 eV were about 1.2 eV off. The work and the dipole are unchecked. About a fifth of the library was added after this comparison: most of its magnets, ordered alloys and semimetals, every crystal of over 24 atoms, and those with Pr, Nd or a noble gas.", "properties": {"valence offset": {"bar": "missed, with a mean error in a change of 0.92 eV, against a bar of 0.35 and 1.76 for predicting no change", "least_change_taken_as_resolved": "0.95 eV"}, "conduction offset": {"bar": "missed, with a mean error in a change of 0.70 eV, against a bar of 0.35 and 1.42 for predicting no change", "least_change_taken_as_resolved": "0.95 eV"}}}, "no_result": "PbO₂ has no gap in HSE06 with spin–orbit coupling.", "run_times": ["r²SCAN+rVV10 potentials and edges of a bulk crystal in our DFT code, 2 runs (6 to 28 atoms): 19 to 26 s each on 16 vCPUs (AMD EPYC, Intel Xeon).", "HSE06 band edges of a bulk crystal in our DFT code (28 atoms): 16 s on 60 vCPUs (AMD EPYC).", "HSE06 band edges of a bulk crystal in our DFT code (6 atoms): 9 s on 16 vCPUs (AMD EPYC).", "structure search with the learned potential PET-MAD and D3 (165 atoms): 651 s on 16 vCPUs (AMD EPYC)."]}